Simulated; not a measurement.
{"formula": "ScIr6Ga5", "space_group": "Immm", "property": "Bader charges", "method": {"name": "r²SCAN, with Bader's analysis of the density", "program": "our DFT code", "known_error": "In our tests on over 100 crystals, our DFT code's and VASP's mean charges of an element differed by 0.01 e in the median, and by about 0.3 e at most, in perchlorates, where our DFT code's match a calculation with all the electrons."}, "notes": ["Sites are numbered by element in the order of the structure's list, and are given only where an element's atoms differ by 0.05 e or more.", "A Bader charge is not an oxidation state: in a salt it's usually smaller, and in an alloy it also counts how the atoms share the space.", "Our own script averages the atoms' charges, and gives any maximum of the density on a bond between two like atoms of a non-metal or metalloid to those atoms.", "Electrons between the atoms, as in an electride, count as an atom's unless the density has a maximum there.", "The values leave out spin–orbit coupling."], "caution": "The crystal's structure or ground state is in some doubt; see the notes after the results.", "structure": {"cell": {"a": 4.309, "b": 6.14, "c": 12.889}, "sites": [["Sc", "2a", 0, 0, 0], ["Ir", "4h", 0, 0.2362, 0.5], ["Ir", "8l", 0, 0.2566, 0.1712], ["Ga", "2d", 0.5, 0, 0.5], ["Ga", "4i", 0, 0, 0.3312], ["Ga", "4j", 0.5, 0, 0.1599]], "relaxed_in": "r²SCAN", "starting_structure": "a guess, made by putting other elements into another crystal's structure, and relaxing or resizing it with learned potentials"}, "values": {"mean_charges_e": {"Sc": 1.6, "Ir": -0.96, "Ga": 0.83}, "charges_of_unlike_sites_e": {"Ir1": -1.03, "Ir2": -0.93, "Ga1": 0.82, "Ga2": 0.88, "Ga3": 0.79}, "mean_basin_volumes_Å3": {"Sc": 8.7, "Ir": 18.6, "Ga": 10.1}}, "ground_state": {"method": "r²SCAN", "program": "our DFT code", "energy_above_hull_meV_per_atom": 4, "magnetic_order": "none"}, "notes_on_the_results": {"notes": ["The remaining notes are on the crystal's structure and ground state.", "Learned potentials relaxed some other structures of this formula and put them higher, and DFT didn't calculate them, so one may still be lower."]}, "run_times": {"this_property": ["Our DFT code, r²SCAN single point with Bader charges (12 atoms, 540 k-points): 14 s on 16 vCPUs (Intel Xeon)."]}}